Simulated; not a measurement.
{"series": "Adsorbed atoms at the B step (close-packed, with a triangular microfacet) on Cu(111)", "what_changes": "the guest", "about": "These values are gathered from the members' own records, and the series may have further members that aren't given here. A pair of members is compared in the methods that have both. The methods disagree on it if two put it in opposite orders, each by more than any stated margin, and it's otherwise too close to tell if one is within that margin. Signs are counted likewise. A percentage is null where the mean size is within the margin. Agreement between methods doesn't show that they're right.", "quantities": [{"quantity": "the binding to the step, in eV", "methods_and_checks": [{"for": ["B", "Br", "Cl", "F", "I", "N", "O", "P", "S", "Se", "Si"], "about": "Single points in VASP on PBEsol's structures, each stretched to the method's own bulk lattice, at 0 K and with no reconstruction. The method missed our check of whether guests gather at steps: r²SCAN+rVV10 matched 27 of 29 observations on our usual k-mesh, but so does always guessing steps. The cell's size is the largest numerical error that we found. In PBEsol tests of guests on Cu, Mo and Ru, terraces about 1.5 times as wide moved the binding by 0.01 to 0.12 eV, which is 5 to 40% of those over 0.1 eV."}, {"for": ["H"], "about": "Single points in VASP on PBEsol's structures, each stretched to the method's own bulk lattice, at 0 K and with no reconstruction. The k-mesh is about 1.4 times as dense each way as our usual one. The method missed our check of whether guests gather at steps: r²SCAN+rVV10 matched 27 of 29 observations on our usual k-mesh, but so does always guessing steps. The cell's size is the largest numerical error that we found. In PBEsol tests of guests on Cu, Mo and Ru, terraces about 1.5 times as wide moved the binding by 0.01 to 0.12 eV, which is 5 to 40% of those over 0.1 eV."}], "members": [{"member": "B", "r²SCAN+rVV10": 0.87, "PBEsol": 0.91, "RPBE": 0.75}, {"member": "Br", "RPBE": 0.3}, {"member": "Cl", "PBEsol": 0.28, "RPBE": 0.35}, {"member": "F", "r²SCAN+rVV10": 0.28, "PBEsol": 0.32, "RPBE": 0.34}, {"member": "H", "r²SCAN+rVV10": 0.06, "PBEsol": 0.05, "RPBE": 0.04}, {"member": "I", "r²SCAN+rVV10": 0.21, "RPBE": 0.23}, {"member": "N", "r²SCAN+rVV10": 0.31}, {"member": "O", "r²SCAN+rVV10": 0.29, "PBEsol": 0.29}, {"member": "P", "r²SCAN+rVV10": 0.77, "PBEsol": 0.79, "RPBE": 0.61}, {"member": "S", "r²SCAN+rVV10": 0.3, "PBEsol": 0.31}, {"member": "Se", "r²SCAN+rVV10": 0.36, "PBEsol": 0.38}, {"member": "Si", "r²SCAN+rVV10": 0.9, "PBEsol": 0.91, "RPBE": 0.75}]}]}